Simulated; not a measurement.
{"reaction": "MoHCp(CO)2 + HI → MoH2CpI(CO)2", "what": "Oxidative addition in the gas: the metal inserts into the I–H bond of HI.", "abbreviations": {"Cp": "cyclopentadienyl, C5H5"}, "about": "One reaction of two uncharged molecules in the gas. The first is a precursor for atomic layer or chemical vapour deposition, a fragment of one or the product of its earlier exchanges, and the other a co-reactant, etchant, by-product or radical that it may meet. Such reactions run where doses overlap, and are only analogues of those on a surface. The reaction was listed by rule, so the same pair may react faster in another way, and its molecules may never have been made. Each is taken as a monomer, though some, such as BH3 and many of Al's, dimerise. Formulas show which atoms are joined, and no multiple bonds.", "method": {"program": "PySCF 2.15.1, in Gaussian basis sets with density fitting. Elements beyond Kr have scalar-relativistic core potentials, and lighter ones no relativity.", "search": "The learned potential OrbMol-v2 searched each molecule's shapes, conformers and spins. It sought the path from random guesses with the bonds half made, and by drawing the free molecules together, and followed each saddle down on both sides. Isomers of one complex are taken to interconvert freely.", "structures": "The lowest few forms of each molecule and the lowest path's saddles were relaxed in ωB97X-D3(BJ), in def2-TZVP with def2-SVP on C and H. So were that path's intermediates, and the reactants' complex and the deepest one where the potential binds them by over 34 kJ/mol, in one whole spin. That functional also gave the harmonic vibrations (by finite differences), the dipoles, the Mayer bond orders and the Hirshfeld charges, whose free atoms are spherical, spin-restricted Hartree–Fock ones.", "energies": "Single points on those structures in def2-TZVPD, with no counterpoise correction. ωB97M-V is the main method, and each molecule has the spin that is lowest in it. Open shells are unrestricted, and so is a singlet saddle, pair's complex or molecule with a partly filled d shell, where ωB97X-D3(BJ) finds that lower. Those states were tested for stability only in that functional, from which the others start. The d⁰ molecules of Cr, Ru and Os were tested too, unless a doubt says otherwise, but are taken as open shells only where all four functionals prefer that by 8 kJ/mol or more, since exact exchange favours it. Other singlet molecules are restricted and untested. r²SCAN has no exact exchange, and usually puts barriers too low. Spin–orbit coupling is left out, but for the levels of free O, OH and halogen atoms, which are from separate first-order PBE0 runs in our DFT code.", "thermal_terms": "Ideal gases at 1 bar, of rigid rotors with unscaled harmonic vibrations, each in one conformer. The entropy of modes under about 100 cm⁻¹ is damped by Grimme's formula. All the methods share these terms.", "rates": "Transition-state theory from the free reactants over each saddle, with Eckart's tunnelling. That is in series with their meeting, as hard spheres 5 Å across, and with the products' parting, by detailed balance with such a meeting (or for a single product, with its falling apart at kT/h). They're forward rates, in the limit of high pressure, with any complex in a steady state. An error of 10 kJ/mol changes one eightfold at 300 °C. The shared entropies' error can be tenfold too, and isn't in the spread."}, "known_errors": ["Against measurements on small molecules, ωB97M-V missed three of our five marks. Its reaction enthalpies are off by 7 kJ/mol on average (8%) in 27 cases with no transition metal, which passed, and by 20 (24%) in 14 with one, which missed. Its 16 rates of abstraction are off threefold on average, which passed. Its 12 other rates are off twentyfold, and their changes between like cases by 106%, which missed. The worst are its only two of transition metals: Ti(NMe2)4 with NH3 is ten million times too slow, for no known reason, and Fe(CO)4 with H2, which changes spin, 20,000 times too fast. Its 20 activation energies are off by 7 kJ/mol (42%), which missed. In that order CCSD(T), which lacks that Ti case, is off by 6%, 16%, elevenfold, eightfold and 21%. Four more cases have no calculated rate. Nearly all the rates are of silanes and germanes, and none is of Mo, W, Ru, Rh or Ir, nor of an exchange between centres, a silylation, an addition to an oxo or a transfer of O.", "In 47 random cases with a rate, most of them small, a separate search from other random starts gave one over ten times higher in 1 (2%), by 300,000 times, and over ten times lower in 2.", "DFT refines only the potential's lowest saddle for a stage, unless that fails. "], "molecules": {"MoHCp(CO)2": {"spin": "singlet", "other_spins_over_it_kJ_mol": {"triplet": {"ωB97M-V": 9.6, "PW6B95-D3(BJ)": 25.3, "PBE0-D3(BJ)": 18.6, "r²SCAN-D4": 17.5}}, "charges_e": ["Mo +0.36"], "dipole_D": 3.51, "symmetry_number": 1}, "HI": {"spin": "singlet", "reacting_bonds": ["I–H 1.61 Å, order 0.99"], "charges_e": ["I -0.06"], "dipole_D": 0.51, "symmetry_number": 1}, "MoH2CpI(CO)2": {"spin": "singlet", "reacting_bonds": ["Mo–I 2.77 Å, order 0.97", "Mo–H 1.69 Å, order 0.73"], "charges_e": ["Mo +0.32"], "dipole_D": 5.76, "symmetry_number": 1}}, "the_parted_bond_in_the_product": "I–H 2.82 Å, order 0.00", "reaction_enthalpy_at_298_K_kJ_mol": {"ωB97M-V": -163.0, "PW6B95-D3(BJ)": -157.5, "PBE0-D3(BJ)": -164.2, "r²SCAN-D4": -159.3, "range": "6.7 kJ/mol, 4% of their mean size", "signs": "agree"}, "of_which_zero_point_kJ_mol": 11.6, "reaction_entropy_at_298_K_J_mol_K": -151.2, "ωB97M-V_reaction_free_energy_at_1_bar_kJ_mol": {"100 °C": -106.3, "200 °C": -90.7, "300 °C": -75.2, "400 °C": -59.7}, "paths": [{"whole_spin": "singlet", "tries": 80, "path": "The lowest found. A lower one may exist.", "stages": [{"no_barrier": "On the potential the free reactants can fall together into the product with no barrier. ωB97X-D3(BJ) single points at 21 places on that approach, from +8 to -188 kJ/mol over those molecules in their lowest spins, show none over 4 kJ/mol, though one between two of them wouldn't show, and that functional and basis tend to bind more than ωB97M-V does."}], "lowest_complexes_found": [{"what": "the reactants' complex", "enthalpy_over_the_free_reactants_at_298_K_kJ_mol": {"ωB97M-V": -78.5, "PW6B95-D3(BJ)": -81.0, "PBE0-D3(BJ)": -88.4, "r²SCAN-D4": -81.8, "range": "9.9 kJ/mol, 12% of their mean size", "signs": "agree"}, "entropy_at_298_K_J_mol_K": -140.3, "parting": ["I–H 1.62 Å, order 0.94"], "forming": ["Mo–I 2.73 Å, order 0.61", "Mo–H 3.53 Å, order 0.00"], "charge_on_the_first_reactants_atoms_e": -0.19}]}], "rates": {"no_saddle": "The methods enter only by the reaction's free energy, so their agreement says nothing of the rate's error.", "°C": [100, 200, 300, 400], "log10_rate_constant_cm3_per_molecule_and_s": {"hard spheres": [-9.6, -9.6, -9.5, -9.5]}, "ωB97M-V_log10_chance_per_collision": [0.0, 0.0, 0.0, 0.0], "ωB97M-V_limited_at_300_°C_by": "the reactants' meeting, so this is only a ceiling, and the need to line up can make the real rate far lower"}, "doubts": ["A single product has to lose its energy in collisions, so at a reactor's low pressure the rate can be far lower, or the product may fall apart in another way."], "run_times": ["search over shapes, conformers and spins, with the learned potential OrbMol-v2, 3 runs (2 to 18 atoms): 7 to 159 s each on 4 vCPUs (AMD EPYC, Intel Xeon).", "ωB97X-D3(BJ) relaxations and vibrations, and single points in four functionals, in PySCF, 2 runs (16 to 18 atoms): 4,592 to 6,035 s each on 8 vCPUs (AMD EPYC).", "ωB97X-D3(BJ) relaxations and vibrations, and single points in four functionals, in PySCF (2 atoms): 11 s on 4 vCPUs (AMD EPYC).", "search for a reaction's path, with the learned potential OrbMol-v2 (18 atoms): 524 s on 16 vCPUs (AMD EPYC).", "ωB97X-D3(BJ) single points along a path, in PySCF (18 atoms): 731 s on 8 vCPUs (AMD EPYC).", "ωB97X-D3(BJ) relaxation of a complex, its vibrations, and single points in four functionals, in PySCF (18 atoms): 2,413 s on 8 vCPUs (AMD EPYC)."]}